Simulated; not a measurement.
{"formula": "La2NiSi3", "space_group": "P6/mmm", "property": "orbital make-up of the electronic states", "method": {"name": "r²SCAN, with Löwdin's projections of the states", "program": "our DFT code", "known_error": "In our tests on 61 crystals, our DFT code and VASP agreed within 0.05 eV on a centre and 1 point on a share nine times in ten, but another choice of orbitals often changes a share by 10 to 60% of itself, and typically moves a centre by 0.1 eV, or by 0.3 for an early metal's d and 0.7 for a metal's p."}, "notes": ["Our DFT code projects the states on free atoms' orbitals, made orthogonal by Löwdin's method, and our own script averages over energy, so counts and shares are approximate.", "A shell's centre is the mean energy of the middle 80% of its filled states, over all its element's atoms, and its marks are the means around their 10% and 90% points. Its count includes its share of the bonds, so a formally empty shell has one too.", "Energies are from the Fermi level, and states are counted down to −12 eV, or −17 for La 5d and Si 3p. A shell may have gaps between its marks, so its centre is a mean and needn't be a level. Weight in a distant band can pull a mark far out, and the centre too.", "Densities of states are of both spins, and are converged to about 5%, except beside narrow peaks and in dips. Those at the Fermi level are averaged over about 0.1 eV, so beside a steep edge they take in its tail.", "The rest of the states lies in shells that aren't named, such as most elements' outer s, or in no orbital, as between the atoms. Most metals' empty p shells aren't projected on, so their neighbours' counts and shares take in part of that weight.", "The d shell of La is wide enough to take in part of the neighbours' states, so its weight in the filled states and at the Fermi level can be too high.", "The f shell of La is empty in the free atom, so its count is mixed in from other states, and its weight in the filled states and at the Fermi level depends much on the projection."], "structure": {"cell": {"a": 8.122, "c": 4.425}, "sites": [["La", "1a", 0, 0, 0], ["La", "3f", 0.5, 0, 0], ["Ni", "2d", "1/3", "2/3", 0.5], ["Si", "6m", 0.171, 0.342, 0.5]], "relaxed_in": "r²SCAN", "starting_structure": "a guess, made by putting other elements into another crystal's structure, and relaxing or resizing it with learned potentials"}, "values": {"filled_shells": {"La 5d": {"electrons_per_atom": 2.2, "centre_eV": -2.35, "lower_mark_eV": -7.6, "upper_mark_eV": -0.3}, "La 4f": {"electrons_per_atom": 0.2, "centre_eV": -1.75, "lower_mark_eV": -5.1, "upper_mark_eV": -0.2}, "Ni 3d": {"electrons_per_atom": 8.9, "centre_eV": -1.92, "lower_mark_eV": -3.1, "upper_mark_eV": -0.9}, "Si 3p": {"electrons_per_atom": 2.9, "centre_eV": -3.02, "lower_mark_eV": -7.1, "upper_mark_eV": -0.9}}, "states_at_the_fermi_level_per_eV_per_atom": 0.55, "mean_states_per_eV_per_atom_in_ranges_from_the_fermi_level": {"−1.5 to 0 eV": 0.74, "−0.3 to 0 eV": 0.55, "0 to 0.3 eV": 0.42, "0 to 1.5 eV": 0.44}, "shares_at_the_fermi_level_percent": {"La 5d": 48, "Si 3p": 23, "Ni 3d": 15, "La 4f": 5, "the rest": 9}, "states_at_the_fermi_level_per_eV_per_atom_of_its_element": {"La 5d": 0.79, "La 4f": 0.078, "Ni 3d": 0.5, "Si 3p": 0.26}}, "ground_state": {"method": "r²SCAN", "program": "our DFT code", "energy_above_hull_meV_per_atom": 0, "magnetic_order": "none"}, "notes_on_the_results": {"notes": ["Within 1.5 eV of the Fermi level the density of states, per eV and atom and averaged over about 0.1 eV, is highest (1.29) at −1.35 eV. Within 1.5 eV of the Fermi level it is lowest (0.24) at +0.40 eV."]}, "run_times": {"this_property": ["Our DFT code, r²SCAN single point with density of states (12 atoms, 200 k-points, 1,500-point k-mesh for the density of states): 21 s on 16 vCPUs (AMD EPYC)."]}}